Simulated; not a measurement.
{"material": "amorphous Si₇₁Sc₂₉ oxide", "family": "silicate, aluminate and oxynitride glasses", "design": {"Al": 0, "Mg": 0, "Sr": 0, "La": 0, "Y": 0, "Sc": 29, "Ta": 0, "Ti": 0, "nitrogen": 0}, "nominal_atomic_percent": {"Si": 24.87, "Sc": 10.16, "O": 64.97}, "method": "One small cell of this glass, which a learned potential quenched from the melt. r²SCAN in the DFT code relaxed the atoms without spin, in a cell whose volume the potential had set, and HSE06 was run on the result. A gap lies between a cell's highest filled and lowest empty levels at Γ, so tail and defect states count. The formation energy is from the elements' crystals and O₂ and N₂ molecules, with no correction. The quench is many orders of magnitude faster than any real melt's, and the glass has no hydrogen or pores, so a deposited film may be denser or lighter. This composition may crystallise or unmix when it is really melted.", "check_against_measurements": "None of these values has been checked against measurements.", "atoms_in_the_cell": {"O": 52, "Sc": 8, "Si": 20}, "shows_crystalline_order": false, "formation_energy_ev_per_atom": -3.096, "r2scan_gap_ev": 4.686, "hse06_gap_ev": 6.069, "relaxation": {"converged": true, "steps": 8, "energy_change_ev": -0.153, "largest_force_left_ev_per_angstrom": 0.037}, "structure_from_the_learned_potential": {"cubic_cell_side_angstrom": 10.442, "positions_angstrom": {"O": [[0.084, 1.62, 10.262], [8.665, 9.982, 9.82], [3.91, 2.379, 4.727], [1.865, 0.264, 3.905], [3.555, 8.95, 2.868], [7.823, 0.738, 6.294], [8.002, 7.432, 9.219], [0.55, 9.723, 5.882], [5.438, 6.794, 9.597], [6.659, 8.481, 0.789], [5.134, 6.264, 6.976], [3.026, 1.023, 1.647], [7.018, 2.173, 9.566], [9.119, 8.067, 4.951], [0.486, 7.289, 6.829], [8.717, 4.234, 9.603], [2.561, 7.907, 8.555], [3.955, 2.343, 9.969], [1.506, 9.462, 1.398], [8.827, 2.474, 4.647], [10.032, 1.318, 2.497], [8.714, 3.683, 1.693], [6.715, 8.872, 5.909], [1.646, 4.229, 0.66], [2.186, 6.723, 0.735], [2.239, 6.7, 3.657], [2.632, 0.789, 6.352], [8.173, 3.133, 7.291], [7.375, 5.897, 0.81], [4.304, 2.616, 7.366], [7.015, 8.561, 3.387], [0.956, 5.818, 8.948], [7.297, 0.34, 1.773], [4.557, 10.127, 0.05], [7.077, 6.46, 5.1], [10.061, 5.758, 0.796], [6.371, 10.018, 8.251], [5.227, 0.524, 6.039], [4.692, 7.037, 4.46], [6.447, 4.608, 8.522], [9.122, 8.881, 1.851], [10.345, 1.798, 6.524], [3.886, 4.778, 8.842], [6.149, 2.678, 3.278], [2.937, 8.716, 5.341], [5.358, 4.493, 5.052], [1.936, 3.011, 8.389], [1.026, 3.526, 3.213], [0.119, 8.283, 9.287], [2.306, 0.244, 9.508], [4.015, 4.22, 2.811], [9.024, 8.995, 7.378]], "Sc": [[2.315, 5.037, 2.563], [6.611, 0.279, 10.038], [2.916, 8.538, 10.345], [0.914, 1.431, 8.443], [7.894, 2.094, 2.797], [0.219, 2.924, 1.323], [10.106, 10.314, 0.946], [0.397, 2.027, 4.269]], "Si": [[8.743, 2.047, 6.246], [7.544, 3.447, 8.761], [10.012, 8.473, 6.21], [7.566, 9.166, 2.016], [9.0, 8.684, 8.948], [3.49, 3.222, 8.654], [8.663, 4.929, 0.627], [7.488, 7.999, 4.821], [2.049, 10.026, 5.425], [4.073, 1.618, 6.134], [2.506, 10.148, 2.468], [3.457, 0.894, 0.035], [5.538, 6.037, 5.414], [6.854, 7.139, 10.331], [1.101, 7.31, 8.335], [5.211, 5.618, 8.452], [4.886, 3.435, 3.894], [1.126, 5.673, 0.103], [6.54, 10.255, 6.691], [3.338, 7.778, 4.052]]}}, "structure_relaxed_by_dft": {"cubic_cell_side_angstrom": 10.442, "positions_angstrom": {"O": [[0.076, 1.638, 10.314], [8.718, 9.999, 9.821], [3.924, 2.37, 4.775], [1.877, 0.264, 3.902], [3.569, 8.966, 2.87], [7.805, 0.713, 6.275], [8.046, 7.437, 9.247], [0.551, 9.693, 5.835], [5.482, 6.771, 9.564], [6.673, 8.486, 0.772], [5.164, 6.27, 6.962], [3.067, 1.052, 1.677], [7.026, 2.127, 9.55], [9.093, 8.104, 4.927], [0.465, 7.26, 6.783], [8.691, 4.209, 9.605], [2.547, 7.941, 8.439], [3.94, 2.404, 10.016], [1.494, 9.529, 1.404], [8.834, 2.434, 4.654], [10.021, 1.339, 2.524], [8.746, 3.69, 1.686], [6.684, 8.831, 5.912], [1.641, 4.354, 0.755], [2.12, 6.9, 0.608], [2.255, 6.706, 3.615], [2.623, 0.751, 6.357], [8.15, 3.106, 7.281], [7.359, 5.886, 0.808], [4.273, 2.568, 7.42], [6.995, 8.576, 3.377], [0.965, 5.804, 8.928], [7.38, 0.334, 1.758], [4.565, 10.18, 0.024], [7.097, 6.444, 5.064], [10.021, 5.801, 0.744], [6.405, 9.969, 8.259], [5.223, 0.5, 6.081], [4.707, 7.012, 4.439], [6.406, 4.539, 8.515], [9.132, 8.827, 1.854], [10.317, 1.763, 6.573], [3.859, 4.804, 8.797], [6.151, 2.658, 3.312], [2.94, 8.685, 5.329], [5.384, 4.474, 5.088], [1.911, 3.029, 8.43], [1.051, 3.467, 3.262], [0.157, 8.286, 9.24], [2.302, 0.309, 9.535], [4.01, 4.199, 2.866], [9.029, 8.99, 7.369]], "Sc": [[2.302, 4.982, 2.661], [6.632, 0.261, 10.027], [2.796, 8.644, 10.222], [0.871, 1.463, 8.495], [7.894, 2.119, 2.797], [0.248, 2.938, 1.355], [10.078, 10.322, 1.005], [0.381, 1.988, 4.285]], "Si": [[8.739, 2.02, 6.252], [7.537, 3.417, 8.753], [9.997, 8.465, 6.192], [7.586, 9.154, 2.002], [9.026, 8.69, 8.953], [3.473, 3.235, 8.679], [8.654, 4.931, 0.613], [7.472, 7.993, 4.802], [2.063, 9.999, 5.409], [4.061, 1.583, 6.174], [2.533, 10.163, 2.462], [3.477, 0.937, 0.061], [5.562, 6.031, 5.406], [6.873, 7.135, 10.323], [1.101, 7.278, 8.277], [5.218, 5.606, 8.43], [4.892, 3.421, 3.943], [1.106, 5.755, 0.105], [6.543, 10.224, 6.701], [3.355, 7.772, 4.026]]}}, "run_times": ["a learned potential's quench at 7 K/ps in LAMMPS, 4 melts to a run, 4 runs (397 to 402 atoms): 4,138 to 4,921 s each on 4 vCPUs (AMD EPYC, Intel Xeon).", "a learned potential's quench of 6 small cells in LAMMPS (80 atoms): 175 s on 4 vCPUs (AMD EPYC).", "r²SCAN relaxation, 6 runs (80 atoms): 29 to 78 s each on 16 vCPUs (AMD EPYC, Intel Xeon).", "r²SCAN single point, 6 runs (80 atoms): 6 to 13 s each on 16 vCPUs (AMD EPYC, Intel Xeon).", "HSE06 single point, 6 runs (80 atoms): 18 to 39 s each on 16 vCPUs (AMD EPYC, Intel Xeon)."]}